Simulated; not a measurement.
{"formula": "Ba20Ga5Ir7O44", "space_group": "Pm", "property": "magnetic ground state among collinear orders", "method": {"name": "r²SCAN", "program": "dft", "known_error": "On insulators without a U in our tests, it told rightly whether a magnet has a net moment or is an antiferromagnet in 124 of 135, missed measured ordered moments by 0.4 μB on average, and gave an order to 9 of 22 that really have none. Its competing phases and elements may have used any of our builds. Put on one zero, their energies agreed within 0.13 meV per atom in nine of ten, but about one magnetic run in fifty ended in another state."}, "notes": ["The moments are spins alone, and a site's is that within a sphere whose radius is about 0.4 of its atom's shortest bond. That holds only a third to three quarters of a 4d or 5d ion's spin.", "A label such as Ir1 counts that element's sites, in the structure's order.", "The values with spin–orbit coupling rest on a further run, with no atom moved and the spins started along c. All the others leave it out.", "The ground state's band edges weren't searched for again with spin–orbit coupling, so its gap with that may be too wide. The ground state's two gaps alone don't show whether spin–orbit coupling has inverted the bands.", "The magnetic orders were compared without spin–orbit coupling, which is strong on Ir, and can change which is lowest."], "caution": "Some of these results are doubtful; see the notes after them.", "values": {"magnetic_order": "antiferromagnetic", "kind_of_order_is_decided_in_this_method": true, "net_moment_μB_per_formula_unit": 0.0, "site_moments_μB": {"Ir1": [1.08, -1.08], "Ir3": [0.38, -0.38], "Ir5": [0.38, -0.38], "Ir6": [0.39, -0.39], "O7": [0.12, -0.12], "O9": [0.23, -0.23], "O21": [0.11, -0.11], "O22": [0.06, -0.06], "O25": [0.06, -0.06], "O26": [0.12, -0.12], "O27": [0.26, -0.26], "O28": [0.06, -0.06], "O31": [0.09, -0.09], "O32": [0.11, -0.11]}, "with_spin_orbit": {"sizes_of_spin_moments_μB": {"Ir": {"from": 0.05, "to": 1.02}, "O": {"from": 0.0, "to": 0.25}}}, "without_it_on_the_same_k_points": {"sizes_of_spin_moments_μB": {"Ir": {"from": 0.01, "to": 1.08}, "O": {"from": 0.0, "to": 0.26}}}, "list_of_orders": [{"order": "the ground state's order (spins opposed in all of the Ir1–Ir1 pairs at 5.79 Å, half of the Ir1–Ir6 pairs at 6.00 Å, half of the Ir3–Ir5 pairs at 7.40 Å and half of the Ir1–Ir5 pairs at 9.38 Å)", "energy_meV_per_magnetic_atom": -11.0}, {"order": "spins opposed in none of the Ir1–Ir1 pairs at 5.79 Å, all of the Ir1–Ir6 pairs at 6.00 Å, all of the Ir3–Ir5 pairs at 7.40 Å and all of the Ir1–Ir5 pairs at 9.38 Å", "energy_meV_per_magnetic_atom": -0.6}, {"order": "spins opposed in none of the Ir1–Ir1 pairs at 5.79 Å, all of the Ir1–Ir6 pairs at 6.00 Å, none of the Ir3–Ir5 pairs at 7.40 Å and none of the Ir1–Ir5 pairs at 9.38 Å", "energy_meV_per_magnetic_atom": -0.6}, {"order": "parallel spins", "energy_meV_per_magnetic_atom": 0}]}, "structure": {"cell": {"a": 11.176, "b": 5.791, "c": 18.864, "beta": 90.23}, "sites": [["Ba", "1a", 0, 0, 0], ["Ba", "1a", 0.0658, 0, 0.7327], ["Ba", "1a", 0.1462, 0, 0.1969], ["Ba", "1a", 0.2253, 0, 0.5317], ["Ba", "1a", 0.3546, 0, 0.0321], ["Ba", "1a", 0.4335, 0, 0.6958], ["Ba", "1a", 0.5103, 0, 0.2467], ["Ba", "1a", 0.585, 0, 0.5011], ["Ba", "1a", 0.671, 0, 0.9223], ["Ba", "1a", 0.9073, 0, 0.4177], ["Ba", "1b", 0.0091, 0.5, 0.599], ["Ba", "1b", 0.0824, 0.5, 0.3414], ["Ba", "1b", 0.174, 0.5, 0.9221], ["Ba", "1b", 0.4088, 0.5, 0.4214], ["Ba", "1b", 0.4944, 0.5, 0.8427], ["Ba", "1b", 0.5707, 0.5, 0.096], ["Ba", "1b", 0.6497, 0.5, 0.6424], ["Ba", "1b", 0.7262, 0.5, 0.3088], ["Ba", "1b", 0.8575, 0.5, 0.8065], ["Ba", "1b", 0.9355, 0.5, 0.1442], ["Ga", "1a", 0.2761, 0, 0.3595], ["Ga", "1a", 0.3031, 0, 0.8587], ["Ga", "1a", 0.8439, 0, 0.5989], ["Ga", "1b", 0.7751, 0.5, 0.4818], ["Ga", "1b", 0.8066, 0.5, 0.9804], ["Ir", "1a", 0.7475, 0, 0.7362], ["Ir", "1a", 0.7485, 0, 0.1083], ["Ir", "1a", 0.827, 0, 0.2328], ["Ir", "1b", 0.2486, 0.5, 0.7306], ["Ir", "1b", 0.2546, 0.5, 0.1074], ["Ir", "1b", 0.3304, 0.5, 0.6071], ["Ir", "1b", 0.3334, 0.5, 0.2317], ["O", "1a", 0.006, 0, 0.5792], ["O", "1a", 0.129, 0, 0.3994], ["O", "1a", 0.1826, 0, 0.9216], ["O", "1a", 0.4052, 0, 0.4168], ["O", "1a", 0.4518, 0, 0.8982], ["O", "1a", 0.5882, 0, 0.0676], ["O", "1a", 0.6584, 0, 0.6466], ["O", "1a", 0.7277, 0, 0.3195], ["O", "1a", 0.8523, 0, 0.818], ["O", "1a", 0.9254, 0, 0.1407], ["O", "1b", 0.0823, 0.5, 0.7619], ["O", "1b", 0.1562, 0.5, 0.1995], ["O", "1b", 0.2302, 0.5, 0.5206], ["O", "1b", 0.3541, 0.5, 0.0204], ["O", "1b", 0.4273, 0.5, 0.701], ["O", "1b", 0.4944, 0.5, 0.2708], ["O", "1b", 0.6288, 0.5, 0.4392], ["O", "1b", 0.6784, 0.5, 0.9221], ["O", "1b", 0.9007, 0.5, 0.4213], ["O", "1b", 0.9525, 0.5, 0.9391], ["O", "2c", 0.1507, 0.2667, 0.07], ["O", "2c", 0.2158, 0.2684, 0.6532], ["O", "2c", 0.2836, 0.2601, 0.303], ["O", "2c", 0.2921, 0.2629, 0.8041], ["O", "2c", 0.3708, 0.2688, 0.1544], ["O", "2c", 0.4336, 0.2666, 0.5701], ["O", "2c", 0.6489, 0.2361, 0.773], ["O", "2c", 0.7109, 0.2307, 0.1856], ["O", "2c", 0.7856, 0.2437, 0.5393], ["O", "2c", 0.7984, 0.2397, 0.0366], ["O", "2c", 0.8529, 0.2251, 0.6865], ["O", "2c", 0.9306, 0.2334, 0.2705]], "relaxed_in": "r²SCAN", "starting_structure": "a guess, made by putting other elements into another crystal's structure, and relaxing or resizing it with learned potentials"}, "ground_state": {"method": "r²SCAN", "program": "dft", "energy_above_hull_meV_per_atom": 0}, "notes_on_the_results": {"notes": ["By their coarse meshes of k-points, the list's energies can be several meV off.", "Spins are opposed in all of the Ir1–Ir1 pairs at 5.79 Å and in all of the Ir3–Ir3 pairs at 5.79 Å.", "This is the lowest state found from 18 collinear starts. The list's distances and energies, per magnetic atom, are from rougher runs with fewer k-points, on the structure relaxed from parallel spins. With the full k-points, and relaxed only where that promised a gain, this state lies 11.0 meV per magnetic atom below parallel spins. Relaxing this order promised next to no gain, so its structure is the one to which the parallel start relaxed. The list leaves out further states, from −0.5 up. The atoms that count as magnetic here are 4/7 of the Ir.", "Without a U, the gap in r²SCAN of a compound with moments on an open d shell can be several times too narrow."]}}